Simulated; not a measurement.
{"material": "P-62m TaN(10-10) on P6₃/m Si₃N₄(10-10)", "family": "metals on semiconductors and insulators", "design": {"substrate": "Si3N4", "film": "TaN", "fit": 1}, "method": "One abrupt interface between two stoichiometric slabs in vacuum, at 0 K, with the film strained to the substrate. Indices are on the axes of each space group's standard setting. Each crystal was relaxed beforehand in r²SCAN+rVV10 in VASP. The learned potential PET-MAD ranked its faces and endings, and with D3 chose the arrangement, and but for magnetic metals and some other magnets set the film's thinning and inner displacements and each slab's far face, which DFT holds as they are. r²SCAN+rVV10 in our DFT code (PAW, 480 eV, dipole correction) relaxed up to 6 Å on each side of the interface, and the same atoms of each slab alone, for up to three pairs of endings. The values are those of the pair with the highest work of separation less the cost of its two cuts, which is the potential's less what the bare slabs gain in DFT. Band edges are those of the unstrained bulk crystals in HSE06, plus any spin–orbit shift from r²SCAN in VASP, lined up by the atoms' potentials in each slab's middle, and followed to the interface along any field there.", "check_against_measurements": {"summary": "The barriers were compared with published measurements on 249 pairs, whatever face was measured and with a pair's two barriers related by its measured gap, and were 0.45 eV off for electrons and 0.53 for holes (root mean square), with the largest misses on wide gaps. Their differences between two substrates under one metal beat predicting none, though for electrons only narrowly without the gaps of over 5 eV, but those between two metals on one substrate didn't: they were 0.44 eV off against 0.38, though 70% of those measured at 0.2 eV or more had the right sign. The works were compared with those of 62 pairs, mostly from liquid drops on ceramics or glass and then raised by 28% (the median by which the solid metals' calculated surface energies exceed their liquids' measured surface tensions), and were 0.76 J/m² too high on average, most of all on nitrides, SiC and diamond, and their differences were worse than predicting none (1.04 against 0.54 J/m²). The dipole is unchecked. Where two metals' barriers were calculated to differ by 0.65 eV or more, the measured difference was typically a third of that, so a ranking of metals is the calculation's, and may not hold in real contacts. The 25 electron barriers that were calculated at 0.6 eV or less, with 1.5 eV or more for holes, were 0.5 eV too low on average. About a fifth of the library was added after this comparison: most of its magnets, ordered alloys and semimetals, every crystal of over 24 atoms, and those with Pr, Nd or a noble gas. Eleven electron barriers with those metals, seven of them Cr's, were then 0.77 eV off, or 0.43 without Cr on BN, which was 2.2 eV too low. Three more were stopped unfinished.", "properties": {"electron barrier": {"bar": "missed, with an error in a change of substrate of 0.63 eV, against a bar of 0.40 and 1.31 for predicting no change", "least_change_taken_as_resolved": "0.65 eV"}, "hole barrier": {"bar": "missed, with an error in a change of substrate of 0.80 eV, against a bar of 0.40 and 1.71 for predicting no change", "least_change_taken_as_resolved": "0.8 eV"}}, "failed": {"a barrier's change between two metals on one substrate": "an error of 0.44 eV, against a bar of 0.40 and 0.38 for predicting no change", "work of separation": "an error in a change of 1.04 J/m², against a bar of 0.45 and 0.54 for predicting no change"}}, "known_limit": "Against measurements of liquid metals on crystals with a gap, this method's works of separation did worse than predicting no change. They are those of ideal, clean faces, and can be many times the measured ones, above all on diamond, SiC and nitrides.", "warnings": ["Nothing tests how far the two crystals would react in time, or whether this interface could be grown. Other faces, endings or oxygen contents can give very different values."], "caution": "Some of these results are doubtful; see the notes after them.", "substrate": {"formula": "Si3N4", "space_group": "P6_3/m", "lattice_lengths_A": [7.597, 7.597, 2.903], "face": "(10-10)", "cells_in_the_ending": 1, "outer_planes_before_relaxing": "Si, N₃ at 0.6 Å, Si at 1.1 Å, Si at 1.5 Å", "on_the_relaxed_bare_face": "each element's outermost atom lies at a depth of 0.0 Å for N and 0.5 Å for Si", "hse06_gap_eV": 5.79, "r2scan_rvv10_gap_without_spin_orbit_coupling_eV": 4.97, "spin_orbit_coupling_included": false, "bare_ionisation_energy_eV": 8.13, "bare_electron_affinity_eV": 2.34}, "film": {"formula": "TaN", "space_group": "P-62m", "lattice_lengths_A": [5.193, 5.193, 2.905], "face": "(10-10)", "cells_in_the_ending": 1, "outer_planes_before_relaxing": "TaN, TaN at 1.6 Å, TaN at 2.9 Å", "on_the_relaxed_bare_face": "each element's outermost atom lies at a depth of 0.0 Å for Ta and 0.1 Å for N", "note": "The lattice lengths are the unstrained crystal's, and the bare levels the strained film's.", "bare_work_function_eV": 3.8}, "fit": "3 cells of TaN(10-10) on 2 of Si₃N₄(10-10), with [0001] along [0001], in 44.1 Å² and 138 atoms; the film is strained by −0.1% and −2.5% in the plane and +1.3% along its normal", "values": {"electron_barrier_eV": 2.77, "hole_barrier_eV": 3.02, "work_of_separation_J_per_m2": 4.25, "shortest_distance_across_A": 1.67, "interface_dipole_eV": -1.31}, "standard_errors": {}, "definitions": {"electron_barrier_eV": "The substrate's conduction edge less the Fermi level.", "hole_barrier_eV": "The Fermi level less the substrate's valence edge.", "work_of_separation_J_per_m2": "The energy to part the interface into two relaxed slabs, with the film still strained.", "shortest_distance_across_A": "The shortest distance between an atom of the substrate and one of the film.", "interface_dipole_eV": "How far joining raises the film's levels against the substrate's, from where a common vacuum level puts them."}, "search": ["the learned potential PET-MAD, with D3's dispersion, relaxed 48 placings of 3 pairs of endings, and has a work of separation of 4.58 J/m² for this one", "Si₃N₄ ends, before relaxing and in one cell of its face, in Si, N₃ at 0.6 Å, Si at 1.1 Å, Si at 1.5 Å", "TaN ends, before relaxing and in one cell of its face, in TaN, TaN at 1.6 Å, TaN at 2.9 Å"], "other_endings": ["in the same DFT with TaN ending in TaN, TaN at 1.4 Å, TaN at 3.0 Å, which ranks 0.73 J/m² behind: electron barrier 2.85 eV, hole barrier 2.94 eV, dipole −0.56 eV and work of separation 3.43 J/m², with a bare work function of 4.63 eV for TaN and N–Si nearest across (its joined cell's furthest atom, of N, moved 0.49 Å; less sure, for states deep in a bare slab's gap)", "in the same DFT with TaN ending in TaN, TaN at 1.8 Å, which ranks 1.22 J/m² behind: electron barrier 3.42 eV, hole barrier 2.37 eV, dipole −1.06 eV and work of separation 3.05 J/m², with a bare work function of 4.69 eV for TaN and N–Si nearest across (its joined cell's furthest atom, of N, moved 0.72 Å; less sure, for states deep in a bare slab's gap)"], "bonding": "shortest distance across 1.67 Å (N–Si, the film's atom first); contacts within 1.17 times their covalent radii and 0.7 Å of both atoms' shortest: N–Si 2.3 per nm² at 1.67 Å, Ta–N 13.6 per nm² at 2.27–2.41 Å, Ta–Si 9.1 per nm² at 2.58–2.91 Å", "structure": {"cell_A": [[2.903, 0.0, 0.0], [0.0, 15.194, 0.0], [0.0, 0.0, 44.8]], "symbols": "Si N N N Si Si N N Si Si N N N Si Si N N N Si Si N N Si Si N N N Si Si N N N Si Si N N Si Si N N N Si Si N N N Si Si N N Si Si N N N Si Si N N N Si Si N N Si Si N N N Si Si N N N Si Si N N Si Si N N N Si Ta N N Ta Ta N Ta N N Ta Ta N Ta N N Ta Ta N Ta N N Ta Ta N Ta N N Ta Ta N Ta N N Ta Ta N Ta N N Ta Ta N Ta N N Ta Ta N Ta N N Ta Ta N", "substrate_atoms": 84, "positions_from_the_learned_potential_A": [[0.72, 7.37, 6.77], [2.18, 3.79, 6.59], [2.18, 6.57, 6.71], [0.73, 1.39, 6.89], [2.18, 2.33, 7.3], [2.18, 5.01, 7.66], [0.73, 5.27, 8.62], [2.18, 2.35, 9.05], [0.73, 2.41, 10.0], [0.72, 5.4, 10.36], [2.18, 6.23, 10.8], [0.73, 1.01, 11.02], [0.73, 3.8, 11.02], [2.18, 0.22, 11.51], [0.73, 3.58, 12.74], [2.18, 7.6, 13.22], [2.18, 2.78, 13.24], [0.73, 5.17, 13.44], [2.18, 6.0, 13.89], [2.18, 1.38, 14.27], [0.73, 1.41, 15.21], [2.18, 6.19, 15.62], [0.73, 6.22, 16.56], [0.73, 1.59, 16.94], [2.18, 2.43, 17.39], [0.73, 4.82, 17.59], [0.73, 0.0, 17.61], [2.18, 4.01, 18.09], [0.73, 7.38, 19.32], [2.18, 3.81, 19.82], [2.18, 6.58, 19.82], [0.73, 1.37, 20.06], [2.18, 2.21, 20.49], [2.18, 5.2, 20.82], [0.73, 5.29, 21.79], [2.18, 2.41, 22.23], [0.73, 2.41, 23.18], [0.73, 5.34, 23.48], [2.18, 6.04, 24.17], [0.73, 0.94, 24.14], [0.73, 3.79, 24.22], [2.18, 15.18, 24.53], [0.72, 14.96, 6.77], [2.18, 11.39, 6.59], [2.18, 14.16, 6.71], [0.73, 8.99, 6.89], [2.18, 9.93, 7.3], [2.18, 12.61, 7.66], [0.73, 12.87, 8.62], [2.18, 9.95, 9.05], [0.73, 10.01, 10.0], [0.72, 13.0, 10.36], [2.18, 13.83, 10.8], [0.73, 8.61, 11.02], [0.73, 11.4, 11.02], [2.18, 7.81, 11.51], [0.73, 11.18, 12.74], [2.18, 15.19, 13.22], [2.18, 10.37, 13.24], [0.73, 12.77, 13.44], [2.18, 13.6, 13.89], [2.18, 8.97, 14.27], [0.73, 9.0, 15.21], [2.18, 13.79, 15.62], [0.73, 13.82, 16.56], [0.73, 9.19, 16.94], [2.18, 10.03, 17.39], [0.73, 12.42, 17.59], [0.73, 7.6, 17.61], [2.18, 11.61, 18.09], [0.73, 14.98, 19.32], [2.18, 11.39, 19.78], [2.18, 14.18, 19.86], [0.73, 8.95, 20.04], [2.18, 9.8, 20.45], [2.18, 12.74, 20.84], [0.73, 12.7, 21.79], [2.18, 10.03, 22.17], [0.73, 9.91, 23.08], [0.73, 12.75, 23.52], [2.18, 13.61, 23.9], [0.73, 8.33, 23.78], [0.73, 11.15, 24.32], [2.18, 7.78, 24.54], [0.72, 11.13, 38.21], [2.18, 12.57, 38.21], [2.17, 15.05, 37.24], [0.72, 13.49, 36.9], [2.17, 10.89, 35.36], [2.17, 12.91, 35.39], [0.72, 13.43, 33.87], [2.17, 14.99, 33.58], [2.17, 12.45, 32.62], [0.72, 0.76, 32.33], [2.17, 13.41, 30.84], [2.17, 0.2, 30.86], [0.72, 10.91, 29.34], [2.18, 12.47, 29.08], [2.17, 15.13, 27.87], [0.73, 13.38, 27.76], [2.18, 10.87, 26.04], [2.18, 12.68, 26.49], [0.72, 1.0, 38.21], [2.18, 2.44, 38.21], [2.17, 4.92, 37.24], [0.72, 3.36, 36.9], [2.17, 0.76, 35.36], [2.17, 2.78, 35.39], [0.72, 3.3, 33.87], [2.17, 4.86, 33.58], [2.17, 2.32, 32.62], [0.72, 5.83, 32.33], [2.17, 3.39, 30.9], [2.17, 5.42, 30.73], [0.72, 0.77, 29.41], [2.18, 2.31, 29.24], [2.18, 4.89, 27.84], [0.72, 3.26, 28.0], [0.73, 0.86, 26.49], [2.18, 2.47, 26.52], [0.72, 6.06, 38.21], [2.18, 7.51, 38.21], [2.17, 9.99, 37.24], [0.72, 8.43, 36.9], [2.17, 5.83, 35.36], [2.17, 7.85, 35.39], [0.72, 8.37, 33.87], [2.17, 9.92, 33.58], [2.17, 7.39, 32.62], [0.72, 10.89, 32.33], [2.18, 8.27, 30.75], [2.18, 10.28, 30.82], [0.72, 5.9, 29.18], [2.18, 7.44, 28.84], [2.18, 10.06, 27.98], [0.73, 8.53, 27.62], [2.18, 4.39, 25.8], [2.18, 8.24, 26.14]], "relaxed_positions_A": [[0.72, 7.37, 6.77], [2.18, 3.79, 6.59], [2.18, 6.57, 6.71], [0.73, 1.39, 6.89], [2.18, 2.33, 7.3], [2.18, 5.01, 7.66], [0.73, 5.27, 8.62], [2.18, 2.35, 9.05], [0.73, 2.41, 10.0], [0.72, 5.4, 10.36], [2.18, 6.23, 10.8], [0.73, 1.01, 11.02], [0.73, 3.8, 11.02], [2.18, 0.22, 11.51], [0.73, 3.58, 12.74], [2.18, 7.6, 13.22], [2.18, 2.78, 13.24], [0.73, 5.17, 13.44], [2.18, 6.0, 13.89], [2.18, 1.38, 14.27], [0.73, 1.41, 15.21], [2.18, 6.19, 15.62], [0.73, 6.22, 16.56], [0.73, 1.59, 16.94], [2.18, 2.43, 17.39], [0.73, 4.82, 17.59], [0.73, 0.0, 17.61], [2.18, 4.01, 18.09], [0.73, 7.38, 19.32], [2.18, 3.8, 19.82], [2.18, 6.57, 19.81], [0.73, 1.37, 20.06], [2.18, 2.21, 20.52], [2.18, 5.19, 20.83], [0.73, 5.27, 21.79], [2.18, 2.44, 22.24], [0.73, 2.43, 23.21], [0.73, 5.35, 23.5], [2.18, 6.08, 24.14], [0.73, 0.95, 24.13], [0.73, 3.81, 24.27], [2.18, 15.19, 24.59], [0.72, 14.96, 6.77], [2.18, 11.39, 6.59], [2.18, 14.16, 6.71], [0.73, 8.99, 6.89], [2.18, 9.93, 7.3], [2.18, 12.61, 7.66], [0.73, 12.87, 8.62], [2.18, 9.95, 9.05], [0.73, 10.01, 10.0], [0.72, 13.0, 10.36], [2.18, 13.83, 10.8], [0.73, 8.61, 11.02], [0.73, 11.4, 11.02], [2.18, 7.81, 11.51], [0.73, 11.18, 12.74], [2.18, 15.19, 13.22], [2.18, 10.37, 13.24], [0.73, 12.77, 13.44], [2.18, 13.6, 13.89], [2.18, 8.97, 14.27], [0.73, 9.0, 15.21], [2.18, 13.79, 15.62], [0.73, 13.82, 16.56], [0.73, 9.19, 16.94], [2.18, 10.03, 17.39], [0.73, 12.42, 17.59], [0.73, 7.6, 17.61], [2.18, 11.61, 18.09], [0.73, 14.98, 19.32], [2.18, 11.39, 19.78], [2.18, 14.17, 19.83], [0.73, 8.96, 20.01], [2.18, 9.81, 20.45], [2.18, 12.74, 20.85], [0.73, 12.7, 21.78], [2.18, 10.03, 22.15], [0.73, 9.95, 23.08], [0.73, 12.78, 23.52], [2.18, 13.66, 23.83], [0.73, 8.39, 23.81], [0.73, 11.18, 24.31], [2.18, 7.82, 24.56], [0.72, 11.13, 38.22], [2.18, 12.57, 38.22], [2.18, 15.05, 37.25], [0.73, 13.49, 36.91], [2.18, 10.89, 35.37], [2.18, 12.91, 35.4], [0.73, 13.43, 33.88], [2.18, 14.98, 33.59], [2.18, 12.45, 32.63], [0.73, 0.76, 32.34], [2.18, 13.41, 30.85], [2.18, 0.2, 30.88], [0.73, 10.92, 29.34], [2.18, 12.47, 29.08], [2.18, 15.12, 27.92], [0.73, 13.39, 27.74], [2.18, 10.89, 26.08], [2.18, 12.73, 26.45], [0.72, 1.0, 38.22], [2.18, 2.44, 38.22], [2.18, 4.92, 37.25], [0.73, 3.36, 36.91], [2.18, 0.76, 35.37], [2.18, 2.78, 35.4], [0.73, 3.3, 33.88], [2.18, 4.85, 33.59], [2.18, 2.32, 32.63], [0.73, 5.82, 32.34], [2.18, 3.35, 30.9], [2.18, 5.37, 30.78], [0.73, 0.77, 29.42], [2.18, 2.29, 29.23], [2.18, 4.83, 27.95], [0.73, 3.23, 28.02], [0.73, 0.87, 26.54], [2.18, 2.52, 26.54], [0.72, 6.06, 38.22], [2.18, 7.51, 38.22], [2.18, 9.99, 37.25], [0.73, 8.43, 36.91], [2.18, 5.82, 35.37], [2.18, 7.84, 35.4], [0.73, 8.37, 33.88], [2.18, 9.92, 33.59], [2.18, 7.39, 32.63], [0.73, 10.89, 32.34], [2.18, 8.32, 30.77], [2.18, 10.34, 30.84], [0.73, 5.87, 29.23], [2.18, 7.4, 28.89], [2.18, 10.03, 28.01], [0.73, 8.5, 27.65], [2.18, 4.49, 25.87], [2.18, 8.21, 26.18]], "largest_force_eV_per_A": 0.05}, "notes_on_the_results": {"warnings": ["Alone, the slab of Si₃N₄ has states deep in its gap, as a face that isn't fully reconstructed does. Its bare levels, the dipole and the work may therefore be far from a real surface's, and so may the line-up where the crystals hardly bond.", "The joined cell has rearranged, moving an atom of Ta in TaN by 1.5 Å, and another search could end elsewhere."]}, "run_times": ["structure search with the learned potential PET-MAD and D3 (138 atoms): 339 s on 16 vCPUs (Intel Xeon).", "r²SCAN+rVV10 potentials and edges of a bulk crystal in our DFT code (14 atoms): 7 s on 16 vCPUs (AMD EPYC).", "HSE06 band edges of a bulk crystal in our DFT code (14 atoms): 12 s on 16 vCPUs (AMD EPYC).", "r²SCAN+rVV10 relaxation of a slab in our DFT code, 7 runs (54 to 138 atoms): 83 to 766 s each on 16 vCPUs (AMD EPYC, Intel Xeon).", "r²SCAN+rVV10 single point of a slab in our DFT code, 7 runs (54 to 138 atoms): 21 to 298 s each on 16 vCPUs (AMD EPYC, Intel Xeon)."]}